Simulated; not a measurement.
{"formula": "Ba3Si2P4", "space_group": "C2/c", "property": "Seebeck coefficient against doping and temperature", "of": {"carriers": "electrons"}, "method": {"name": "Boltzmann equation at a constant relaxation time, on r²SCAN's bands with spin–orbit coupling and without rVV10", "program": "The DFT code and BoltzTraP2 26.3.1", "known_error": "In our tests on 18 doped crystals with gaps under 1 eV in r²SCAN, it missed 76 measured coefficients by 24 μV/K in the median, and nine in ten by under 100. Our checks add no k-points between the lines that a note describes, so a value can occasionally be off by several times what they show, above all where many bands cross near an edge, as in a supercell."}, "notes": ["Each mass is that of one parabolic band with as many electrons and the same conductivity or Seebeck coefficient. Those are of the electrons alone, and count the undoped crystal's own among them.", "The values without an axis are for grains of all orientations side by side. In so low a symmetry the axes are the conductivity's principal ones, which are found anew at each doping and temperature.", "While one sign of carrier conducts, the coefficient depends on how the relaxation time changes with energy, and not on its length. The second set of values has scattering in proportion to the density of states, which in doped crystals missed measurements by more, nearly always falling short, and sometimes had the wrong sign.", "Doping only moves the Fermi level in the static crystal's bands, which is crude at 10²¹ per cm³. Phonon drag and polarons are left out, and whether the crystal can be so doped or so heated isn't calculated."], "caution": "Some of these results are doubtful; see the notes after them.", "structure": {"cell": {"a": 9.399, "b": 16.993, "c": 7.53, "beta": 122.49}, "sites": [["Ba", "4e", 0, 0.0559, 0.25], ["Ba", "4e", 0, 0.5641, 0.25], ["Ba", "4e", 0, 0.8068, 0.25], ["Si", "8f", 0.1507, 0.3173, 0.3456], ["P", "8f", 0.2392, 0.4239, 0.256], ["P", "8f", 0.2452, 0.1982, 0.2998]], "relaxed_in": "r²SCAN+rVV10", "starting_structure": "a guess, made by putting other elements into another crystal's structure, and relaxing or resizing it with learned potentials"}, "values": {"net_doping_per_cm3": [1e+18, 1e+19, 1e+20, 1e+21], "seebeck_coefficient_microvolt_per_K": {"300 K": [-426, -234, -85, -36], "600 K": [-532, -337, -168, -65], "900 K": [-501, -409, -229, -88]}, "seebeck_coefficient_with_scattering_by_density_of_states_microvolt_per_K": {"300 K": [-379, -190, -43, -11], "600 K": [-462, -266, -87, -20], "900 K": [-478, -319, -134, -32]}, "seebeck_coefficient_by_axis_microvolt_per_K": {"best conducting": {"300 K": [-427, -234, -84, -26], "600 K": [-529, -333, -161, -73], "900 K": [-527, -399, -216, -96]}, "second": {"300 K": [-425, -233, -83, -42], "600 K": [-528, -333, -164, -50], "900 K": [-486, -406, -227, -73]}, "third": {"300 K": [-427, -235, -101, -48], "600 K": [-577, -384, -227, -82], "900 K": [-447, -471, -288, -106]}}, "conductivity_over_relaxation_time_1e18_per_ohm_m_s": {"300 K": [0.064, 0.63, 6.1, 46], "600 K": [0.06, 0.6, 5.7, 43], "900 K": [0.079, 0.55, 5.2, 40]}, "conductivity_over_relaxation_time_by_axis_1e18_per_ohm_m_s": {"best conducting": {"300 K": [0.096, 0.96, 9.2, 58], "600 K": [0.091, 0.9, 8.5, 54], "900 K": [0.11, 0.79, 7.4, 51]}, "second": {"300 K": [0.082, 0.82, 7.7, 57], "600 K": [0.076, 0.76, 7.1, 53], "900 K": [0.099, 0.68, 6.4, 48]}, "third": {"300 K": [0.013, 0.13, 1.3, 22], "600 K": [0.014, 0.14, 1.6, 21], "900 K": [0.027, 0.17, 1.8, 20]}}, "undoped_seebeck_coefficient_microvolt_per_K": {"600 K": -479, "900 K": -376}, "undoped_seebeck_coefficient_with_scattering_by_density_of_states_microvolt_per_K": {"600 K": -735, "900 K": -501}, "undoped_seebeck_coefficient_by_axis_microvolt_per_K": {"best conducting": {"600 K": -646, "900 K": -477}, "second": {"600 K": -418, "900 K": -338}, "third": {"600 K": -53, "900 K": -161}}, "undoped_conductivity_over_relaxation_time_1e18_per_ohm_m_s": {"600 K": 0.0015, "900 K": 0.047}, "undoped_conductivity_over_relaxation_time_by_axis_1e18_per_ohm_m_s": {"best conducting": {"600 K": 0.0021, "900 K": 0.062}, "second": {"600 K": 0.002, "900 K": 0.06}, "third": {"600 K": 0.00052, "900 K": 0.019}}, "undoped_carriers_of_each_sign_per_cm3": {"600 K": 2e+16, "900 K": 7e+17}, "fermi_level_above_the_conduction_band_bottom_eV": {"300 K": [-0.06, 0.0, 0.12, 0.37], "600 K": [-0.18, -0.06, 0.1, 0.36], "900 K": [-0.31, -0.15, 0.05, 0.34]}, "conductivity_mass_in_electron_masses": {"300 K": [0.44, 0.44, 0.46, 0.62], "600 K": [0.47, 0.47, 0.49, 0.66], "900 K": [0.51, 0.52, 0.54, 0.71]}, "seebeck_mass_in_electron_masses": {"300 K": [0.59, 0.59, 0.64, 1.2], "600 K": [0.68, 0.68, 0.78, 1.1], "900 K": [0.81, 0.81, 0.88, 1.0]}, "highest_power_factor_over_relaxation_time_1e10_W_per_m_K2_s": {"300 K": 8.1, "600 K": 23, "900 K": 38}, "doping_at_that_power_factor_per_cm3": {"300 K": 5e+20, "600 K": 5e+20, "900 K": 5e+20}, "seebeck_coefficient_at_that_power_factor_microvolt_per_K": {"300 K": -55, "600 K": -99, "900 K": -133}, "with_a_coefficient_of_at_least_100_microvolt_per_K": {"highest_power_factor_over_relaxation_time_1e10_W_per_m_K2_s": {"300 K": 4.4, "600 K": 23}, "doping_at_that_power_factor_per_cm3": {"300 K": 5e+19, "600 K": 5e+20}, "seebeck_coefficient_at_that_power_factor_microvolt_per_K": {"300 K": -124, "600 K": -100}}, "gap_of_these_bands_eV": 0.87}, "ground_state": {"method": "r²SCAN+rVV10", "program": "dft", "energy_above_hull_meV_per_atom": 5, "magnetic_order": "none"}, "notes_on_the_results": {"notes": ["The undoped crystal's own electrons and holes change the coefficient by 10 μV/K or more up to 10¹⁸ per cm³ at 900 K, and the second set's often at heavier doping and lower temperature too. Those values hang on the gap, and on giving electrons and holes the same relaxation time. r²SCAN usually makes a gap too narrow. HSE06 gives these bands a gap of 1.24 eV.", "The bands have a gap of 0.87 eV, against a gap of 0.87 eV without spin–orbit coupling.", "Within 0.3 eV of their bottom, the conduction bands have minima at Γ (one valley), at a point near k = (0.1, 1, −0.52) (2 valleys, 0.20 eV higher) and at the zone-boundary point k = (0, 1, 0.5) (one valley, 0.23 eV higher). Here k is in the reciprocal axes of the conventional cell. Valleys with a barrier of under 15 meV between them count as one. Where two bands cross, the interpolation can make the crossing look like a valley.", "The sums count the calculated bands' states within 1.2 eV of the band edges, with BoltzTraP2's limit on the Fermi function's argument (fd._FD_XMAX) set to 60. For the second set, our script finds the mean squared velocity at each energy in bins of 0.005 meV, on up to eight randomly shifted k-meshes.", "BoltzTraP2 interpolated the bands from 652 k-points that symmetry leaves distinct, and misses further points near the edges by about 2 meV. The crystal's lattice planes lie up to 8.5 Å apart, so each k-point near a band edge was put on a line of 16 across the zone, at right angles to those planes. As a check, the sums were repeated with lines of half as many, and with a Fourier series that is smoother from one line to the next, each time with other random shifts. That changes the given tables of Seebeck coefficients and conductivities by 2% or less, with a coefficient's size taken as at least 86 μV/K and at most 500.", "The undoped values hang on the gap, and the coefficient above all on the assumption that electrons and holes have the same relaxation time. At 600 K they hold only for a perfect crystal, since a real one's defects can outnumber so few carriers. At 300 K so few carriers cross the gap that they aren't given.", "The highest power factor is sought among the dopings of 10¹⁷ to 10²¹ per cm³ that give the coefficient the carriers' own sign, and leave the Fermi level within 0.5 eV of the gap. At 300 and 600 K its coefficient is under 100 μV/K in size, so the carriers' own conduction of heat would leave a poor thermoelectric.", "The remaining notes are on the crystal's structure and ground state.", "At its size, the gap in r²SCAN+rVV10 is typically 20 to 40% too narrow, by our tests, and can be under half the real one."]}, "run_times": {"this_property": ["r²SCAN single point (18 atoms, 3×3×3 k-mesh): 13 s on 4 vCPUs (AMD EPYC).", "r²SCAN single point (18 atoms, 80 k-points): 10 s on 16 vCPUs (AMD EPYC).", "r²SCAN single point with band energies, 3 runs (18 atoms, 48 k-points): from 12 s (bands at 25 k-points) to 16 s (bands at 98 k-points) on 16 vCPUs (AMD EPYC), summing to 41 s.", "r²SCAN+SOC single point with band energies, 3 runs (18 atoms, 36 k-points): from 40 s (bands at 27 k-points) to 2.2 min (bands at 160 k-points) on 16 vCPUs (AMD EPYC), summing to 4.1 min.", "r²SCAN+SOC single point with band energies, 2 runs (18 atoms, 36 k-points, bands at 206 k-points): 4.4 to 6.5 min each on 16 vCPUs (Intel Xeon).", "BoltzTraP2, band interpolation and Boltzmann transport, 3 runs (18 atoms, 14 bands): from 24 s (652 irreducible k-points) to 30 s (508 irreducible k-points) on 4 vCPUs (AMD EPYC), summing to 80 s.", "BoltzTraP2, band interpolation and search for valleys (18 atoms, 14 bands, 246 irreducible k-points): 3 s on 4 vCPUs (AMD EPYC).", "Together these used 4.3 vCPU-hours."]}}